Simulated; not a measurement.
{"material": "Pnma BaH₂(001) on P6₃/mmc Na₃Sb(10-11)", "family": "junctions of semiconductors and insulators", "design": {"substrate": "Na3Sb", "film": "BaH2", "fit": 1}, "method": "One abrupt interface between two stoichiometric slabs in vacuum, at 0 K, with the film strained to the substrate. Indices are on the axes of each space group's standard setting. Each crystal was relaxed beforehand in r²SCAN+rVV10 in VASP. The learned potential PET-MAD ranked its faces and endings, and with D3 chose the arrangement, and but for magnetic metals and some other magnets set the film's thinning and inner displacements and each slab's far face, which DFT holds as they are. r²SCAN+rVV10 in our DFT code (PAW, 480 eV, dipole correction) relaxed up to 6 Å on each side of the interface, and the same atoms of each slab alone, for up to three pairs of endings. The values are those of the pair with the highest work of separation less the cost of its two cuts, which is the potential's less what the bare slabs gain in DFT. Band edges are those of the unstrained bulk crystals in HSE06, plus any spin–orbit shift from r²SCAN in VASP, lined up by the atoms' potentials in each slab's middle, and followed to the interface along any field there.", "check_against_measurements": {"summary": "The valence offsets were compared with published measurements on 103 pairs, whatever face was measured, and the conduction offsets on 40, many of them derived from measured gaps. They were 0.91 and 0.93 eV off (root mean square). Half of the valence offsets were within 0.38 eV, but 19 missed by over 1 eV, and the worst by 3.9 eV. Sorted afterwards, those with a face that is said to be made neutral by a partly filled plane, or with a warning of a field, did no better than predicting no change, and those with a gap of over 6 eV were about 1.2 eV off. The work and the dipole are unchecked. About a fifth of the library was added after this comparison: most of its magnets, ordered alloys and semimetals, every crystal of over 24 atoms, and those with Pr, Nd or a noble gas.", "properties": {"valence offset": {"bar": "missed, with a mean error in a change of 0.92 eV, against a bar of 0.35 and 1.76 for predicting no change", "least_change_taken_as_resolved": "0.95 eV"}, "conduction offset": {"bar": "missed, with a mean error in a change of 0.70 eV, against a bar of 0.35 and 1.42 for predicting no change", "least_change_taken_as_resolved": "0.95 eV"}}}, "warnings": ["Nothing tests how far the two crystals would react in time, or whether this interface could be grown. Other faces, endings or oxygen contents can give very different values."], "caution": "Some of these results are doubtful; see the notes after them.", "substrate": {"formula": "Na3Sb", "space_group": "P6_3/mmc", "lattice_lengths_A": [5.298, 5.298, 9.427], "face": "(10-11)", "cells_in_the_ending": 1, "outer_planes_before_relaxing": "Na, Na₂ at 0.7 Å, Sb at 1.4 Å, Sb at 2.1 Å", "on_the_relaxed_bare_face": "each element's outermost atom lies at a depth of 0.0 Å for Na and 1.1 Å for Sb", "hse06_gap_eV": 0.89, "r2scan_rvv10_gap_without_spin_orbit_coupling_eV": 0.99, "spin_orbit_coupling_included": true, "bare_ionisation_energy_eV": 3.04, "bare_electron_affinity_eV": 2.15}, "film": {"formula": "BaH2", "space_group": "Pnma", "lattice_lengths_A": [6.746, 4.127, 7.827], "face": "(001)", "cells_in_the_ending": 1, "outer_planes_before_relaxing": "H, Ba at 0.5 Å, H at 0.9 Å, H at 2.0 Å", "on_the_relaxed_bare_face": "each element's outermost atom lies at a depth of 0.0 Å for H and 0.4 Å for Ba", "note": "The lattice lengths are the unstrained crystal's, and the bare levels the strained film's.", "hse06_gap_eV": 3.88, "r2scan_rvv10_gap_without_spin_orbit_coupling_eV": 3.29, "spin_orbit_coupling_included": true, "bare_ionisation_energy_eV": 4.65, "bare_electron_affinity_eV": 0.77}, "fit": "4 cells of BaH₂(001) on 2 of Na₃Sb(10-11), with [120] along [1-210], in 111.1 Å² and 216 atoms; the film is strained by +2.5% and −2.7% in the plane and +0.1% along its normal", "values": {"valence_offset_eV": -2.02, "conduction_offset_eV": 0.97, "work_of_separation_J_per_m2": 0.67, "shortest_distance_across_A": 2.12, "interface_dipole_eV": -0.41, "alignment": "straddling (type I), with the lower conduction edge in Na₃Sb and the higher valence edge in Na₃Sb"}, "standard_errors": {"work_of_separation_J_per_m2": 0.01, "valence_offset_eV": 0.01, "conduction_offset_eV": 0.01, "interface_dipole_eV": 0.07, "shortest_distance_across_A": 0.01}, "definitions": {"valence_offset_eV": "The film's valence edge less the substrate's.", "conduction_offset_eV": "The film's conduction edge less the substrate's.", "work_of_separation_J_per_m2": "The energy to part the interface into two relaxed slabs, with the film still strained.", "shortest_distance_across_A": "The shortest distance between an atom of the substrate and one of the film.", "interface_dipole_eV": "How far joining raises the film's levels against the substrate's, from where a common vacuum level puts them.", "standard_errors": "Rough allowances for tied endings, a field in a slab, charge in r²SCAN's bands or a semimetal's gap on the k-mesh. They aren't statistical, and leave out the method's own error."}, "search": ["the learned potential PET-MAD, with D3's dispersion, relaxed 32 placings of 2 pairs of endings, and has a work of separation of 0.68 J/m² for this one", "Na₃Sb ends, before relaxing and in one cell of its face, in Na, Na₂ at 0.7 Å, Sb at 1.4 Å, Sb at 2.1 Å", "BaH₂ ends, before relaxing and in one cell of its face, in H, Ba at 0.5 Å, H at 0.9 Å, H at 2.0 Å"], "other_endings": ["in the same DFT with Na₃Sb ending in Na, Na₂ at 1.4 Å, Sb at 2.1 Å, Sb at 2.7 Å, which ranks 0.00 J/m² behind: valence offset −2.03 eV, conduction offset +0.96 eV, dipole −0.27 eV and work of separation 0.69 J/m², with a bare ionisation energy of 2.89 eV for Na₃Sb and H–Na nearest across (its joined cell's furthest atom, of Na, moved 3.44 Å; less sure, for a rearranged joined cell and a rearranged bare slab)", "another pair of endings ties with the first, in this ranking or in the potential's alone, so its values could have come first"], "bonding": "shortest distance across 2.12 Å (H–Na, the film's atom first); contacts within 1.17 times their covalent radii and 0.7 Å of both atoms' shortest: H–Na 3.6 per nm² at 2.12–2.23 Å, Ba–Sb 3.6 per nm² at 3.54–4.00 Å, Ba–Na 2.7 per nm² at 3.88–4.32 Å", "structure": {"cell_A": [[-10.596, 0.0, 0.0], [-2.649, -10.484, 0.0], [0.0, 0.0, 56.0]], "symbols": "Na Na Na Sb Sb Na Na Na Na Na Na Sb Sb Na Na Na Na Na Na Sb Sb Na Na Na Na Na Na Sb Sb Na Na Na Na Na Na Sb Sb Na Na Na Na Na Na Sb Sb Na Na Na Na Na Na Sb Sb Na Na Na Na Na Na Sb Sb Na Na Na Na Na Na Sb Sb Na Na Na Na Na Na Sb Sb Na Na Na Na Na Na Sb Sb Na Na Na Na Na Na Sb Sb Na Na Na H Ba H H Ba H H Ba H H Ba H H Ba H H Ba H H Ba H H Ba H H Ba H H Ba H H Ba H H Ba H H Ba H H Ba H H Ba H H Ba H H Ba H H Ba H H Ba H H Ba H H Ba H H Ba H H Ba H H Ba H H Ba H H Ba H H Ba H H Ba H H Ba H H Ba H H Ba H H Ba H H Ba H H Ba H H Ba H H Ba H H Ba H H Ba H H Ba H H Ba H", "substrate_atoms": 96, "positions_from_the_learned_potential_A": [[-5.29, -5.9, 6.56], [-7.95, -10.29, 6.89], [-7.95, -2.86, 6.66], [-5.3, -8.7, 7.63], [-5.3, -3.07, 8.11], [-7.95, -7.77, 8.82], [-7.94, -0.84, 9.11], [-5.3, -5.87, 9.74], [-7.95, -3.81, 10.19], [-5.3, -8.67, 10.97], [-5.3, -1.7, 10.96], [-7.95, -6.58, 11.66], [-7.95, -1.01, 12.35], [-5.3, -5.91, 13.04], [-7.95, -9.41, 13.04], [-7.95, -3.83, 13.73], [-5.3, -1.75, 14.41], [-7.95, -6.65, 15.1], [-5.3, -10.15, 15.1], [-5.3, -4.57, 15.79], [-7.95, -9.48, 16.48], [-7.95, -3.9, 17.17], [-5.3, -7.4, 17.17], [-5.3, -1.83, 17.85], [-5.3, -10.22, 18.54], [-5.3, -4.64, 19.23], [-7.95, -8.14, 19.23], [-7.95, -2.57, 19.92], [-5.3, -7.47, 20.6], [-5.3, -1.9, 21.29], [-7.95, -5.4, 21.29], [-5.3, -10.3, 21.98], [-7.95, -8.21, 22.66], [-7.95, -2.64, 23.35], [-5.3, -6.14, 23.35], [-5.3, -0.56, 24.04], [-7.95, -5.47, 24.73], [-5.31, -10.36, 25.39], [-5.23, -3.41, 25.36], [-7.9, -8.26, 26.27], [-5.38, -6.16, 26.7], [-5.64, -0.73, 27.37], [-7.91, -3.81, 27.41], [-5.25, -9.02, 28.14], [-5.21, -3.51, 28.81], [-7.86, -9.09, 29.96], [-8.28, -1.24, 29.83], [-5.36, -6.45, 29.99], [-10.59, -5.9, 6.56], [-2.65, -10.29, 6.89], [-2.65, -2.86, 6.66], [-10.6, -8.7, 7.63], [-10.6, -3.07, 8.11], [-2.65, -7.77, 8.82], [-2.64, -0.84, 9.11], [-10.6, -5.87, 9.74], [-2.65, -3.81, 10.19], [-10.59, -8.67, 10.97], [-10.6, -1.7, 10.96], [-2.65, -6.58, 11.66], [-2.65, -1.01, 12.35], [-10.6, -5.91, 13.04], [-2.65, -9.41, 13.04], [-2.65, -3.83, 13.73], [-10.6, -1.75, 14.41], [-2.65, -6.65, 15.1], [-10.6, -10.15, 15.1], [-10.6, -4.57, 15.79], [-2.65, -9.48, 16.48], [-2.65, -3.9, 17.17], [-10.6, -7.4, 17.17], [-10.6, -1.83, 17.85], [-10.6, -10.22, 18.54], [-10.6, -4.64, 19.23], [-2.65, -8.14, 19.23], [-2.65, -2.57, 19.92], [-10.6, -7.47, 20.6], [-10.6, -1.9, 21.29], [-2.65, -5.4, 21.29], [-10.6, -10.3, 21.98], [-2.65, -8.21, 22.66], [-2.65, -2.64, 23.35], [-10.6, -6.14, 23.35], [-10.6, -0.56, 24.04], [-2.65, -5.47, 24.73], [-10.59, -10.08, 25.32], [-10.6, -3.4, 25.45], [-2.71, -8.3, 25.89], [-10.28, -6.1, 27.17], [-10.4, -0.52, 27.41], [-2.56, -4.31, 27.41], [-10.55, -8.97, 28.28], [-10.58, -3.29, 28.82], [-2.63, -7.72, 28.92], [-2.64, -1.57, 28.64], [-2.23, -4.54, 30.53], [-5.18, -8.49, 49.44], [-1.08, -3.44, 49.14], [-2.63, -1.39, 48.94], [-10.46, -1.54, 47.79], [-4.06, -9.98, 47.5], [-10.84, -4.54, 46.85], [-2.22, -1.95, 45.87], [-10.02, -2.12, 45.3], [-4.48, -9.44, 44.97], [-11.31, -3.9, 43.9], [-3.13, -0.73, 43.56], [-0.33, -0.91, 42.99], [-4.97, -8.77, 41.98], [-1.14, -3.35, 41.4], [-2.7, -1.28, 41.07], [-10.45, -1.57, 39.98], [-4.06, -9.99, 39.64], [-10.83, -4.57, 39.07], [-2.22, -1.94, 38.06], [-10.02, -2.13, 37.49], [-4.49, -9.44, 37.15], [-11.31, -3.91, 36.1], [-3.14, -0.73, 35.75], [-0.34, -0.89, 35.23], [-4.91, -8.73, 34.06], [-1.16, -3.28, 33.64], [-2.7, -1.25, 33.19], [-10.48, -1.44, 32.26], [-4.12, -10.0, 31.67], [-10.92, -5.01, 31.9], [-5.84, -0.63, 49.44], [-4.39, -6.06, 49.14], [-5.94, -4.01, 48.94], [-3.18, -4.16, 47.79], [-4.73, -2.12, 47.5], [-3.56, -7.16, 46.85], [-5.53, -4.57, 45.87], [-2.74, -4.75, 45.3], [-5.15, -1.57, 44.97], [-4.02, -6.52, 43.9], [-6.44, -3.35, 43.56], [-3.64, -3.53, 42.99], [-5.63, -0.91, 41.98], [-4.45, -5.97, 41.4], [-6.01, -3.9, 41.07], [-3.16, -4.2, 39.98], [-4.72, -2.13, 39.64], [-3.55, -7.19, 39.07], [-5.54, -4.57, 38.06], [-2.73, -4.75, 37.49], [-5.15, -1.58, 37.15], [-4.04, -6.51, 36.06], [-6.46, -3.36, 35.73], [-3.67, -3.54, 35.18], [-5.66, -0.88, 34.37], [-4.45, -5.92, 33.56], [-6.1, -3.97, 33.21], [-3.27, -3.98, 32.29], [-4.94, -2.0, 31.94], [-3.16, -6.96, 31.04], [-9.15, -3.25, 49.44], [-7.7, -8.69, 49.14], [-9.25, -6.63, 48.94], [-6.49, -6.78, 47.79], [-8.04, -4.74, 47.5], [-6.87, -9.78, 46.85], [-8.84, -7.19, 45.87], [-6.05, -7.37, 45.3], [-8.46, -4.2, 44.97], [-7.34, -9.14, 43.9], [-9.75, -5.97, 43.56], [-6.95, -6.15, 42.99], [-8.94, -3.53, 41.98], [-7.77, -8.59, 41.4], [-9.32, -6.52, 41.07], [-6.48, -6.82, 39.98], [-8.03, -4.75, 39.64], [-6.86, -9.81, 39.07], [-8.85, -7.19, 38.06], [-6.05, -7.37, 37.49], [-8.46, -4.2, 37.15], [-7.31, -9.15, 36.11], [-9.75, -5.96, 35.67], [-6.91, -6.2, 35.19], [-8.99, -3.53, 34.18], [-7.64, -8.58, 33.63], [-9.15, -6.59, 33.15], [-6.51, -6.71, 31.84], [-8.33, -4.51, 31.6], [-6.71, -9.99, 31.63], [-1.87, -5.87, 49.44], [-8.36, -0.82, 49.14], [-12.56, -9.25, 48.94], [-9.8, -9.4, 47.79], [-11.35, -7.36, 47.5], [-7.53, -1.92, 46.85], [-12.15, -9.81, 45.87], [-9.36, -9.99, 45.3], [-11.77, -6.82, 44.97], [-8.0, -1.28, 43.9], [-2.47, -8.59, 43.56], [-10.27, -8.77, 42.99], [-1.66, -6.15, 41.98], [-8.43, -0.73, 41.4], [-12.63, -9.15, 41.07], [-9.79, -9.44, 39.98], [-11.35, -7.37, 39.64], [-7.52, -1.95, 39.07], [-12.16, -9.81, 38.06], [-9.36, -9.99, 37.49], [-11.77, -6.82, 37.15], [-8.01, -1.29, 36.13], [-2.48, -8.57, 35.7], [-10.28, -8.73, 35.03], [-1.68, -6.25, 34.21], [-8.46, -0.71, 33.67], [-12.69, -9.14, 33.12], [-9.52, -9.61, 32.11], [-11.14, -7.54, 31.88], [-7.55, -2.06, 31.7]], "relaxed_positions_A": [[-5.29, -5.9, 6.56], [-7.95, -10.29, 6.89], [-7.95, -2.86, 6.66], [-5.3, -8.7, 7.63], [-5.3, -3.07, 8.11], [-7.95, -7.77, 8.82], [-7.94, -0.84, 9.11], [-5.3, -5.87, 9.74], [-7.95, -3.81, 10.19], [-5.3, -8.67, 10.97], [-5.3, -1.7, 10.96], [-7.95, -6.58, 11.66], [-7.95, -1.01, 12.35], [-5.3, -5.91, 13.04], [-7.95, -9.41, 13.04], [-7.95, -3.83, 13.73], [-5.3, -1.75, 14.41], [-7.95, -6.65, 15.1], [-5.3, -10.15, 15.1], [-5.3, -4.57, 15.79], [-7.95, -9.48, 16.48], [-7.95, -3.9, 17.17], [-5.3, -7.4, 17.17], [-5.3, -1.83, 17.85], [-5.3, -10.22, 18.54], [-5.3, -4.64, 19.23], [-7.95, -8.14, 19.23], [-7.95, -2.57, 19.92], [-5.3, -7.47, 20.6], [-5.3, -1.9, 21.29], [-7.95, -5.4, 21.29], [-5.3, -10.3, 21.98], [-7.95, -8.21, 22.66], [-7.95, -2.64, 23.35], [-5.3, -6.14, 23.35], [-5.3, -0.56, 24.04], [-7.95, -5.47, 24.73], [-5.32, -10.37, 25.41], [-5.23, -3.41, 25.38], [-7.89, -8.27, 26.29], [-5.37, -6.18, 26.72], [-5.63, -0.74, 27.42], [-7.9, -3.86, 27.44], [-5.26, -9.03, 28.15], [-5.2, -3.54, 28.83], [-7.87, -9.06, 30.03], [-8.33, -1.26, 29.9], [-5.35, -6.45, 30.03], [-10.59, -5.9, 6.56], [-2.65, -10.29, 6.89], [-2.65, -2.86, 6.66], [-10.6, -8.7, 7.63], [-10.6, -3.07, 8.11], [-2.65, -7.77, 8.82], [-2.64, -0.84, 9.11], [-10.6, -5.87, 9.74], [-2.65, -3.81, 10.19], [-10.59, -8.67, 10.97], [-10.6, -1.7, 10.96], [-2.65, -6.58, 11.66], [-2.65, -1.01, 12.35], [-10.6, -5.91, 13.04], [-2.65, -9.41, 13.04], [-2.65, -3.83, 13.73], [-10.6, -1.75, 14.41], [-2.65, -6.65, 15.1], [-10.6, -10.15, 15.1], [-10.6, -4.57, 15.79], [-2.65, -9.48, 16.48], [-2.65, -3.9, 17.17], [-10.6, -7.4, 17.17], [-10.6, -1.83, 17.85], [-10.6, -10.22, 18.54], [-10.6, -4.64, 19.23], [-2.65, -8.14, 19.23], [-2.65, -2.57, 19.92], [-10.6, -7.47, 20.6], [-10.6, -1.9, 21.29], [-2.65, -5.4, 21.29], [-10.6, -10.3, 21.98], [-2.65, -8.21, 22.66], [-2.65, -2.64, 23.35], [-10.6, -6.14, 23.35], [-10.6, -0.56, 24.04], [-2.65, -5.47, 24.73], [-10.59, -10.12, 25.34], [-10.61, -3.4, 25.44], [-2.71, -8.3, 25.91], [-10.33, -6.14, 27.13], [-10.42, -0.53, 27.43], [-2.58, -4.3, 27.41], [-10.57, -9.03, 28.31], [-10.59, -3.33, 28.76], [-2.63, -7.74, 28.98], [-2.64, -1.58, 28.72], [-2.2, -4.56, 30.57], [-5.16, -8.5, 49.48], [-1.06, -3.45, 49.18], [-2.61, -1.39, 48.98], [-10.45, -1.54, 47.83], [-4.05, -9.99, 47.54], [-10.83, -4.54, 46.89], [-2.2, -1.95, 45.91], [-10.01, -2.13, 45.34], [-4.47, -9.44, 45.01], [-11.29, -3.9, 43.93], [-3.12, -0.73, 43.6], [-0.32, -0.91, 43.03], [-4.95, -8.77, 42.01], [-1.13, -3.35, 41.44], [-2.68, -1.29, 41.1], [-10.43, -1.58, 40.01], [-4.04, -10.0, 39.68], [-10.82, -4.57, 39.1], [-2.21, -1.95, 38.1], [-10.0, -2.13, 37.52], [-4.47, -9.44, 37.19], [-11.31, -3.89, 36.12], [-3.12, -0.74, 35.79], [-0.32, -0.87, 35.26], [-4.88, -8.69, 34.09], [-1.14, -3.26, 33.68], [-2.67, -1.21, 33.22], [-10.42, -1.42, 32.23], [-4.11, -9.94, 31.74], [-10.93, -4.99, 31.98], [-5.82, -0.63, 49.48], [-4.37, -6.07, 49.18], [-5.93, -4.01, 48.98], [-3.16, -4.16, 47.83], [-4.71, -2.12, 47.54], [-3.54, -7.16, 46.89], [-5.51, -4.57, 45.91], [-2.72, -4.75, 45.34], [-5.13, -1.58, 45.01], [-4.01, -6.53, 43.93], [-6.43, -3.35, 43.6], [-3.63, -3.53, 43.03], [-5.61, -0.91, 42.01], [-4.44, -5.97, 41.44], [-6.0, -3.91, 41.1], [-3.15, -4.2, 40.01], [-4.71, -2.13, 39.68], [-3.53, -7.19, 39.1], [-5.52, -4.57, 38.1], [-2.72, -4.75, 37.52], [-5.14, -1.58, 37.19], [-4.05, -6.5, 36.06], [-6.45, -3.36, 35.78], [-3.67, -3.52, 35.2], [-5.65, -0.87, 34.43], [-4.44, -5.91, 33.58], [-6.13, -3.97, 33.23], [-3.25, -3.96, 32.32], [-4.93, -1.99, 32.01], [-3.14, -6.98, 31.09], [-9.13, -3.25, 49.48], [-7.68, -8.69, 49.18], [-9.24, -6.63, 48.98], [-6.47, -6.79, 47.83], [-8.02, -4.75, 47.54], [-6.85, -9.79, 46.89], [-8.82, -7.19, 45.91], [-6.03, -7.37, 45.34], [-8.44, -4.2, 45.01], [-7.32, -9.15, 43.93], [-9.74, -5.97, 43.6], [-6.94, -6.15, 43.03], [-8.92, -3.53, 42.01], [-7.75, -8.59, 41.44], [-9.31, -6.53, 41.1], [-6.46, -6.82, 40.01], [-8.02, -4.75, 39.68], [-6.84, -9.81, 39.1], [-8.83, -7.19, 38.1], [-6.03, -7.37, 37.52], [-8.45, -4.2, 37.19], [-7.3, -9.15, 36.14], [-9.74, -5.95, 35.72], [-6.91, -6.18, 35.23], [-8.97, -3.5, 34.25], [-7.62, -8.58, 33.68], [-9.12, -6.55, 33.2], [-6.56, -6.76, 31.82], [-8.34, -4.49, 31.7], [-6.69, -9.98, 31.68], [-1.85, -5.87, 49.48], [-8.35, -0.83, 49.18], [-12.55, -9.25, 48.98], [-9.79, -9.41, 47.83], [-11.33, -7.37, 47.54], [-7.52, -1.92, 46.89], [-12.14, -9.81, 45.91], [-9.34, -9.99, 45.34], [-11.75, -6.82, 45.01], [-7.98, -1.28, 43.93], [-2.45, -8.59, 43.6], [-10.25, -8.77, 43.03], [-1.64, -6.15, 42.01], [-8.41, -0.73, 41.44], [-12.62, -9.15, 41.1], [-9.77, -9.44, 40.01], [-11.33, -7.37, 39.68], [-7.51, -1.95, 39.1], [-12.14, -9.81, 38.1], [-9.34, -10.0, 37.52], [-11.76, -6.82, 37.19], [-8.0, -1.28, 36.15], [-2.48, -8.57, 35.75], [-10.27, -8.71, 35.04], [-1.69, -6.23, 34.26], [-8.44, -0.7, 33.72], [-12.67, -9.13, 33.18], [-9.47, -9.6, 32.11], [-11.12, -7.52, 31.97], [-7.52, -2.06, 31.77]], "largest_force_eV_per_A": 0.062}, "notes_on_the_results": {"warnings": ["The joined cell has rearranged, moving an atom of Na in Na₃Sb by 2.8 Å, and another search could end elsewhere."]}, "run_times": ["structure search with the learned potential PET-MAD and D3 (216 atoms): 393 s on 16 vCPUs (AMD EPYC).", "r²SCAN+rVV10 potentials and edges of a bulk crystal in our DFT code, 2 runs (8 to 12 atoms): 6 to 9 s each on 16 vCPUs (AMD EPYC).", "HSE06 band edges of a bulk crystal in our DFT code, 2 runs (8 to 12 atoms): 10 to 14 s each on 16 vCPUs (AMD EPYC, Intel Xeon).", "r²SCAN+rVV10 relaxation of a slab in our DFT code, 5 runs (96 to 216 atoms): 57 to 1,036 s each on 16 vCPUs (Intel Xeon).", "r²SCAN+rVV10 single point of a slab in our DFT code, 5 runs (96 to 216 atoms): 50 to 577 s each on 16 vCPUs (Intel Xeon)."]}